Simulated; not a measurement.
{"series": "Ordered monolayers: R = ethyl; bare Pt(111); 4.28 molecules per nm²", "what_changes": "the head", "about": "These values are gathered from the members' own records, and the series may have further members that aren't given here. A pair of members is compared in the methods that have both. The methods disagree on it if two put it in opposite orders, each by more than any stated margin, and it's otherwise too close to tell if one is within that margin. Signs are counted likewise. A percentage is null where the mean size is within the margin. Agreement between methods doesn't show that they're right.", "quantities": [{"quantity": "the energy of the equation, per molecule, in eV", "methods_and_checks": ["Plane-wave PAW DFT in VASP 6.6.1, at 0 K with no vibrations. rev-vdW-DF2 relaxed the structures, and r²SCAN+rVV10, optB88-vdW and BEEF-vdW are single points on those. These calculations missed our marks against measured monolayers, as their changes of work function are off by 69 to 87%, mostly too negative, and their energies are unchecked. A second, harder search of 55 random layers found a packing over 0.1 eV lower for 3 of them, by up to 0.3 eV (16%). It moved their changes of work function, which depend strongly on the packing, by about 0.14 eV (12%) on average, and by up to 1.6 eV."], "members": [{"member": "R–COOH → RCOO* + ½ H₂", "rev-vdW-DF2": -0.44, "r²SCAN+rVV10": -0.59, "optB88-vdW": -0.56, "BEEF-vdW": -0.07}, {"member": "R–PO(OH)₂ → RPO₃H* + ½ H₂", "rev-vdW-DF2": -0.94, "r²SCAN+rVV10": -1.14, "optB88-vdW": -1.09, "BEEF-vdW": -0.39}, {"member": "R–SH → RS* + ½ H₂", "rev-vdW-DF2": -1.63, "r²SCAN+rVV10": -1.78, "optB88-vdW": -1.59, "BEEF-vdW": -1.13}], "agreement": {"margin": 0.1, "all methods": {"on_each_member's_sign": {"agree": 2, "disagree": 0, "too_close_to_tell": 1}, "on_each_pair's_order": {"agree": 3, "disagree": 0}}, "r²SCAN+rVV10 against rev-vdW-DF2": {"on_each_member's_sign": {"agree": 3, "disagree": 0}, "on_each_pair's_order": {"agree": 3, "disagree": 0}, "mean_difference": -0.167, "mean_absolute_difference_as_percent_of_the_mean_size": 16.6, "mean_absolute_difference_in_changes_between_members_as_percent_of_their_mean_size": 4.2}, "optB88-vdW against rev-vdW-DF2": {"on_each_member's_sign": {"agree": 3, "disagree": 0}, "on_each_pair's_order": {"agree": 3, "disagree": 0}, "mean_difference": -0.0767, "mean_absolute_difference_as_percent_of_the_mean_size": 10.3, "mean_absolute_difference_in_changes_between_members_as_percent_of_their_mean_size": 16.0}, "BEEF-vdW against rev-vdW-DF2": {"on_each_member's_sign": {"agree": 2, "disagree": 0, "too_close_to_tell": 1}, "on_each_pair's_order": {"agree": 3, "disagree": 0}, "mean_difference": 0.473, "mean_absolute_difference_as_percent_of_the_mean_size": 47.2, "mean_absolute_difference_in_changes_between_members_as_percent_of_their_mean_size": 15.1}}}, {"quantity": "the change of work function, in eV", "methods_and_checks": ["Plane-wave PAW DFT in VASP 6.6.1, at 0 K with no vibrations. rev-vdW-DF2 relaxed the structures, and r²SCAN+rVV10, optB88-vdW and BEEF-vdW are single points on those. These calculations missed our marks against measured monolayers, as their changes of work function are off by 69 to 87%, mostly too negative, and their energies are unchecked. A second, harder search of 55 random layers found a packing over 0.1 eV lower for 3 of them, by up to 0.3 eV (16%). It moved their changes of work function, which depend strongly on the packing, by about 0.14 eV (12%) on average, and by up to 1.6 eV."], "members": [{"member": "R–COOH → RCOO* + ½ H₂", "rev-vdW-DF2": -2.03, "r²SCAN+rVV10": -2.02, "optB88-vdW": -1.96, "BEEF-vdW": -1.84}, {"member": "R–PO(OH)₂ → RPO₃H* + ½ H₂", "rev-vdW-DF2": -2.09, "r²SCAN+rVV10": -2.05, "optB88-vdW": -2.03, "BEEF-vdW": -1.89}, {"member": "R–SH → RS* + ½ H₂", "rev-vdW-DF2": -2.27, "r²SCAN+rVV10": -2.26, "optB88-vdW": -2.23, "BEEF-vdW": -2.08}], "agreement": {"margin": 0.3, "all methods": {"on_each_member's_sign": {"agree": 3, "disagree": 0}, "on_each_pair's_order": {"agree": 0, "disagree": 0, "too_close_to_tell": 3}}, "r²SCAN+rVV10 against rev-vdW-DF2": {"on_each_member's_sign": {"agree": 3, "disagree": 0}, "on_each_pair's_order": {"agree": 0, "disagree": 0, "too_close_to_tell": 3}, "mean_difference": 0.02, "mean_absolute_difference_as_percent_of_the_mean_size": 0.9, "mean_absolute_difference_in_changes_between_members_as_percent_of_their_mean_size": null}, "optB88-vdW against rev-vdW-DF2": {"on_each_member's_sign": {"agree": 3, "disagree": 0}, "on_each_pair's_order": {"agree": 0, "disagree": 0, "too_close_to_tell": 3}, "mean_difference": 0.0567, "mean_absolute_difference_as_percent_of_the_mean_size": 2.7, "mean_absolute_difference_in_changes_between_members_as_percent_of_their_mean_size": null}, "BEEF-vdW against rev-vdW-DF2": {"on_each_member's_sign": {"agree": 3, "disagree": 0}, "on_each_pair's_order": {"agree": 0, "disagree": 0, "too_close_to_tell": 3}, "mean_difference": 0.193, "mean_absolute_difference_as_percent_of_the_mean_size": 9.1, "mean_absolute_difference_in_changes_between_members_as_percent_of_their_mean_size": null}}}]}